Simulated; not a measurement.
{"series": "Thermal ALD on Mo₃Si(110) from MoH2Cp2", "what_changes": "the co-reactant", "about": "These values are gathered from the members' own records, and the series may have further members that aren't given here. A pair of members is compared in the methods that have both. The methods disagree on it if two put it in opposite orders, each by more than any stated margin, and it's otherwise too close to tell if one is within that margin. Signs are counted likewise. A percentage is null where the mean size is within the margin. Agreement between methods doesn't show that they're right.", "quantities": [{"quantity": "the width of the film's window of self-limited growth up to 400 °C, in K (25 for each temperature in it)", "methods_and_checks": ["Our own mean-field simulations of thermal ALD on one face of the film, every 25 °C from 50 to 650 °C, with rate constants from plane-wave DFT: rev-vdW-DF2's structures and vibrations, and each functional's single points. Doses are 10 Pa of the precursor for 2 s and 100 Pa of each co-reactant for 10 s. optB88-vdW is close kin to rev-vdW-DF2, and RPBE has no dispersion, which can give a molecule a false barrier to landing. The model has only the film's own surface and buries free carbon only where a quantity says so, so it can miss the decomposition that ends a real window. It assumes that by-products never return, so that an uphill cycle can run, that a dose of Si or B limits itself, and that just one layer of a compound film can react in a cycle, and mixes freely. It also assumes that H and a co-reactant's own species don't crowd the precursor's, though in DFT's layers they do. Many windows rest on that, so a note gives rev-vdW-DF2's value with shared crowding where it differs. Each cycle has its own list of steps, whose choice can change a carbon-bearing precursor's growth hundreds of times, and decide whether there is any. A full layer can jam, since a step's products need their whole size in it, which can give a false lack of growth. Growth can be very sensitive to those sizes: making one residue 7% smaller cut one cycle's a hundredfold, and giving fragments that differ only in H their own sizes, in place of one, moved some onsets by over 200 K, in several functionals alike. Growth counts as the film's where it's near its composition, the precursor doesn't go on depositing with its residues, and no one foreign solid stays favoured, with over one atom a nm² of its foreign elements on the face, through all the doses (in unlimited growth, the precursor's) of the last cycle, or of most of the last ones where they swing. One usually is after some dose, so a real film may be impure. Growth doesn't count as self-limited where a longer dose of the precursor, or of a co-reactant with Al or Zn, was found to raise the deposit steeply, to several layers. All four functionals put every checked deposition from a halide, a carbonyl or RuO4 too far uphill, by about half of its enthalpy's mean size, so a lack of growth, or etching, may be false even where they agree. This model missed our pass mark against published processes (70% of each outcome right, and temperatures within 50 K, better than guessing their median and 75% in order). So did an earlier version, whose cases guided its changes. It ran at its own doses, on flat faces, and is fitted to no case, but wasn't built blind to any. Growth counted, self-limited or not, at any temperature that the paper tried, unless one foreign solid stayed favoured. The figures are rev-vdW-DF2's. Its new cases are too few for a pass. Of 6 processes that grew the metal, it grew it in 3, but all of those are just old cases with one more dose. In 6 that grew an oxide or a nitride, it grew no metal, but nothing else either. For 7 precursors, its temperatures of decomposition were a mean 219 K from the published ones (42% of the absolute temperature; +162 K with its sign), or 120 K (23%; +40 K) if their carbon can become graphite, against 85 K for guessing their median. Many of the published ones are only upper bounds, and one is disputed. On the old cases, which are no test of the changes, it grew the metal in 19 of the 24 that did (RPBE in 4, and rev-vdW-DF2 in 2 if every adsorbate crowds every other), and wrongly in 3 of the 11 that didn't. It was off by 78 K (16%; +58 K) in 18 lowest reported temperatures of growth, against 47 K for guessing, and by 267 K (50%; +255 K) in 8 of decomposition, or 126 K (24%; +37 K) with graphite, against 86 K. Temperatures outside 50 to 650 °C count as those ends, and without graphite 9 of the 15 precursors didn't decompose below 650 °C. Most of the processes that grew the metal burn the ligands of Ru, Rh or Ir, and none confirms the model's growth from a chloride, or of a silicide or an aluminide. The model also missed our pass mark on published processes for Co, Cu, Ni, Pt, W and four nitrides, with no silicide or aluminide among them. They were listed beforehand, but the model was then changed after runs on closely related cycles, and a few weren't calculated. In rev-vdW-DF2 it grew the metal in 13 of 15 that did (7 if every adsorbate crowds every other, and 4 in RPBE), though two of those were only a Cu precursor's own decomposition. The count stayed at 13 until more of nitrogen's steps were added, which made it 14, but that came after these results had been seen, so the gain is no test. It grew the metal in just 2 of 12 more that had been set aside as poorer tests. It grew a conducting nitride in 2 of 10 that did, and only from 450 °C. Of 28 that gave an oxide, another nitride or nothing, it wrongly grew the conductor in 11 (4 with that crowding), and nothing in 14. With O₂ or O₃ as the only co-reactant, all 12 processes of Co, Cu, Ni and W really gave oxides, but it gave the metal in 7. It was off by a mean 122 K (23% of the absolute temperature; +89 K with its sign) in 11 lowest reported temperatures of growth, most of all on the nitrides, against 79 K for guessing their median. In 11 temperatures of decomposition, many only bounds and none on Cu or Ni, it was off by 264 K (51%; +264 K), or 135 K (26%; +84 K) with graphite, against 66 K. Those figures count as 650 °C the 2 that didn't grow below that, and the 7 that didn't decompose (1 with graphite)."], "members": [{"member": "Si2Cl6 and then H2", "note": "Any metal from the precursor by itself grows at this compound face's rates, though it would soon cover the face, so such growth may be false. The precursor's carbon has no sink in the model's main runs, so any that stays shuts the face, and limits the growth by assumption. A lack of deposition by the precursor alone, or a window's upper end, is therefore no sign that it's stable. In the other limit, if its carbon can also become graphite with no barrier, which may be too easy, the precursor alone first goes on depositing at 500 °C in rev-vdW-DF2. Only bare C atoms and chains become graphite, so any other fragments can jam the face, and delay that by over 100 K. ", "rev-vdW-DF2": 0.0, "r²SCAN+rVV10": 0.0, "optB88-vdW": 0.0, "RPBE": 0.0}, {"member": "Si2H6", "note": "Any metal from the precursor by itself grows at this compound face's rates, though it would soon cover the face, so such growth may be false. The precursor's carbon has no sink in the model's main runs, so any that stays shuts the face, and limits the growth by assumption. A lack of deposition by the precursor alone, or a window's upper end, is therefore no sign that it's stable. In the other limit, if its carbon can also become graphite with no barrier, which may be too easy, the precursor alone first goes on depositing at 500 °C in rev-vdW-DF2. Only bare C atoms and chains become graphite, so any other fragments can jam the face, and delay that by over 100 K.", "rev-vdW-DF2": 0.0, "r²SCAN+rVV10": 0.0, "optB88-vdW": 0.0, "RPBE": 0.0}, {"member": "Si3H8", "note": "Any metal from the precursor by itself grows at this compound face's rates, though it would soon cover the face, so such growth may be false. The precursor's carbon has no sink in the model's main runs, so any that stays shuts the face, and limits the growth by assumption. A lack of deposition by the precursor alone, or a window's upper end, is therefore no sign that it's stable. In the other limit, if its carbon can also become graphite with no barrier, which may be too easy, the precursor alone first goes on depositing at 500 °C in rev-vdW-DF2. Only bare C atoms and chains become graphite, so any other fragments can jam the face, and delay that by over 100 K.", "rev-vdW-DF2": 0.0, "r²SCAN+rVV10": 0.0, "optB88-vdW": 0.0, "RPBE": 0.0}, {"member": "SiCl4 and then H2", "note": "Any metal from the precursor by itself grows at this compound face's rates, though it would soon cover the face, so such growth may be false. The precursor's carbon has no sink in the model's main runs, so any that stays shuts the face, and limits the growth by assumption. A lack of deposition by the precursor alone, or a window's upper end, is therefore no sign that it's stable. In the other limit, if its carbon can also become graphite with no barrier, which may be too easy, the precursor alone first goes on depositing at 500 °C in rev-vdW-DF2. Only bare C atoms and chains become graphite, so any other fragments can jam the face, and delay that by over 100 K. ", "rev-vdW-DF2": 0.0, "r²SCAN+rVV10": 0.0, "optB88-vdW": 0.0, "RPBE": 0.0}, {"member": "SiH2Cl2", "note": "Any metal from the precursor by itself grows at this compound face's rates, though it would soon cover the face, so such growth may be false. The precursor's carbon has no sink in the model's main runs, so any that stays shuts the face, and limits the growth by assumption. A lack of deposition by the precursor alone, or a window's upper end, is therefore no sign that it's stable. In the other limit, if its carbon can also become graphite with no barrier, which may be too easy, the precursor alone first goes on depositing at 500 °C in rev-vdW-DF2. Only bare C atoms and chains become graphite, so any other fragments can jam the face, and delay that by over 100 K. ", "rev-vdW-DF2": 0.0, "r²SCAN+rVV10": 0.0, "optB88-vdW": 0.0, "RPBE": 0.0}, {"member": "SiH2I2", "note": "Any metal from the precursor by itself grows at this compound face's rates, though it would soon cover the face, so such growth may be false. The precursor's carbon has no sink in the model's main runs, so any that stays shuts the face, and limits the growth by assumption. A lack of deposition by the precursor alone, or a window's upper end, is therefore no sign that it's stable. In the other limit, if its carbon can also become graphite with no barrier, which may be too easy, the precursor alone first goes on depositing at 500 °C in rev-vdW-DF2. Only bare C atoms and chains become graphite, so any other fragments can jam the face, and delay that by over 100 K. ", "rev-vdW-DF2": 0.0, "r²SCAN+rVV10": 0.0, "optB88-vdW": 0.0, "RPBE": 0.0}, {"member": "SiH3CH3", "note": "Any metal from the precursor by itself grows at this compound face's rates, though it would soon cover the face, so such growth may be false. The precursor's carbon has no sink in the model's main runs, so any that stays shuts the face, and limits the growth by assumption. A lack of deposition by the precursor alone, or a window's upper end, is therefore no sign that it's stable. In the other limit, if its carbon can also become graphite with no barrier, which may be too easy, the precursor alone first goes on depositing at 500 °C in rev-vdW-DF2. Only bare C atoms and chains become graphite, so any other fragments can jam the face, and delay that by over 100 K.", "rev-vdW-DF2": 0.0, "r²SCAN+rVV10": 0.0, "optB88-vdW": 0.0, "RPBE": 0.0}, {"member": "SiH3Cl", "note": "Any metal from the precursor by itself grows at this compound face's rates, though it would soon cover the face, so such growth may be false. The precursor's carbon has no sink in the model's main runs, so any that stays shuts the face, and limits the growth by assumption. A lack of deposition by the precursor alone, or a window's upper end, is therefore no sign that it's stable. In the other limit, if its carbon can also become graphite with no barrier, which may be too easy, the precursor alone first goes on depositing at 500 °C in rev-vdW-DF2. Only bare C atoms and chains become graphite, so any other fragments can jam the face, and delay that by over 100 K.", "rev-vdW-DF2": 0.0, "r²SCAN+rVV10": 0.0, "optB88-vdW": 0.0, "RPBE": 0.0}, {"member": "SiH3N(CH3)2", "note": "Any metal from the precursor by itself grows at this compound face's rates, though it would soon cover the face, so such growth may be false. The precursor's carbon has no sink in the model's main runs, so any that stays shuts the face, and limits the growth by assumption. A lack of deposition by the precursor alone, or a window's upper end, is therefore no sign that it's stable. In the other limit, if its carbon can also become graphite with no barrier, which may be too easy, the precursor alone first goes on depositing at 500 °C in rev-vdW-DF2. Only bare C atoms and chains become graphite, so any other fragments can jam the face, and delay that by over 100 K.", "rev-vdW-DF2": 0.0, "r²SCAN+rVV10": 0.0, "optB88-vdW": 0.0, "RPBE": 0.0}, {"member": "SiH4", "note": "Any metal from the precursor by itself grows at this compound face's rates, though it would soon cover the face, so such growth may be false. The precursor's carbon has no sink in the model's main runs, so any that stays shuts the face, and limits the growth by assumption. A lack of deposition by the precursor alone, or a window's upper end, is therefore no sign that it's stable. In the other limit, if its carbon can also become graphite with no barrier, which may be too easy, the precursor alone first goes on depositing at 500 °C in rev-vdW-DF2. Only bare C atoms and chains become graphite, so any other fragments can jam the face, and delay that by over 100 K.", "rev-vdW-DF2": 0.0, "r²SCAN+rVV10": 0.0, "optB88-vdW": 0.0, "RPBE": 0.0}, {"member": "SiH4 and then H2", "note": "Any metal from the precursor by itself grows at this compound face's rates, though it would soon cover the face, so such growth may be false. The precursor's carbon has no sink in the model's main runs, so any that stays shuts the face, and limits the growth by assumption. A lack of deposition by the precursor alone, or a window's upper end, is therefore no sign that it's stable. In the other limit, if its carbon can also become graphite with no barrier, which may be too easy, the precursor alone first goes on depositing at 500 °C in rev-vdW-DF2. Only bare C atoms and chains become graphite, so any other fragments can jam the face, and delay that by over 100 K.", "rev-vdW-DF2": 0.0, "r²SCAN+rVV10": 0.0, "optB88-vdW": 0.0, "RPBE": 0.0}, {"member": "SiHCl3 and then H2", "note": "Any metal from the precursor by itself grows at this compound face's rates, though it would soon cover the face, so such growth may be false. The precursor's carbon has no sink in the model's main runs, so any that stays shuts the face, and limits the growth by assumption. A lack of deposition by the precursor alone, or a window's upper end, is therefore no sign that it's stable. In the other limit, if its carbon can also become graphite with no barrier, which may be too easy, the precursor alone first goes on depositing at 500 °C in rev-vdW-DF2. Only bare C atoms and chains become graphite, so any other fragments can jam the face, and delay that by over 100 K. ", "rev-vdW-DF2": 0.0, "r²SCAN+rVV10": 0.0, "optB88-vdW": 0.0, "RPBE": 0.0}], "agreement": {"margin": 25.0, "all methods but RPBE": {"on_each_member's_sign": {"agree": 0, "disagree": 0, "too_close_to_tell": 12}, "on_each_pair's_order": {"agree": 0, "disagree": 0, "too_close_to_tell": 66}}, "all methods": {"on_each_member's_sign": {"agree": 0, "disagree": 0, "too_close_to_tell": 12}, "on_each_pair's_order": {"agree": 0, "disagree": 0, "too_close_to_tell": 66}}, "r²SCAN+rVV10 against rev-vdW-DF2": {"on_each_member's_sign": {"agree": 0, "disagree": 0, "too_close_to_tell": 12}, "on_each_pair's_order": {"agree": 0, "disagree": 0, "too_close_to_tell": 66}, "mean_difference": 0.0, "mean_absolute_difference_as_percent_of_the_mean_size": null, "mean_absolute_difference_in_changes_between_members_as_percent_of_their_mean_size": null}, "optB88-vdW against rev-vdW-DF2": {"on_each_member's_sign": {"agree": 0, "disagree": 0, "too_close_to_tell": 12}, "on_each_pair's_order": {"agree": 0, "disagree": 0, "too_close_to_tell": 66}, "mean_difference": 0.0, "mean_absolute_difference_as_percent_of_the_mean_size": null, "mean_absolute_difference_in_changes_between_members_as_percent_of_their_mean_size": null}, "RPBE against rev-vdW-DF2": {"on_each_member's_sign": {"agree": 0, "disagree": 0, "too_close_to_tell": 12}, "on_each_pair's_order": {"agree": 0, "disagree": 0, "too_close_to_tell": 66}, "mean_difference": 0.0, "mean_absolute_difference_as_percent_of_the_mean_size": null, "mean_absolute_difference_in_changes_between_members_as_percent_of_their_mean_size": null}}}]}